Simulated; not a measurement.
{"property": "nucleation of a metal on a surface: a small cluster", "metal": "Ta", "atoms": 2, "substrate": "bare GaAs(110)", "series": ["Ta clusters on bare GaAs(110), by the number of atoms", "Clusters of 2 atoms on bare GaAs(110), by the metal", "Clusters of 2 Ta atoms, by the substrate"], "slab": "The slab was cut from the bulk crystal, with 5 atomic layers and a bare, relaxed back. The lowest 2 are held. Its cell has 60 atoms.", "method": "Plane-wave PAW DFT, with a dipole correction, a 2×2 k-mesh shifted off Γ and 0.03 eV of Gaussian smearing, from which the energies are extrapolated to none. r²SCAN+rVV10 (cutoff 450 eV) chose the structures. PBEsol (420 eV) and rev-vdW-DF2 (420 eV) relaxed those again wherever they give a value, with no wider search. All are on r²SCAN+rVV10's lattice. HSE06+D3(BJ) (420 eV) gives single points on r²SCAN+rVV10's structures. In the DFT code each final energy had a search for lower electronic states with collinear spins, which doesn't try every magnetic order. There is no spin–orbit, zero-point or thermal term, and no vibrations were calculated. The free atom is in each method's lowest state, which needn't be the real atom's.", "search": "The learned potentials PET-MAD-S v1.6.0 and PET-OMat-S v1.0.0 (with D3) and a third one relaxed 430 random, grown and altered starts, and any that split or came within 4.3 Å of its periodic image was dropped. r²SCAN+rVV10 at 450 eV on a 1×1 k-mesh shifted off Γ began to relax 8 of their low structures, and went on with 2, of which 1 had the full settings. A potential also chose some of the relaxations' steps, but every structure here ends on DFT's own forces (at most 0.06 eV/Å, or 0.08 in the other relaxed methods).", "definitions": "On the learned potentials most of this metal's clusters break bonds of this surface, so flat and heaped ones aren't compared. The energies are of the lowest structure that was met by relaxing clusters onto the surface, and include any reaction, so the binding against free atoms is only a lower bound. A positive binding is a gain.", "known_errors": "This method missed our own marks against measurements. In r²SCAN+rVV10, dimers' binding on metals had a median error of 47% (0.09 eV; always guessing the measured median gives 34%), too strong in 6 of 14, with the right sign in 10 of 11 changes over 0.1 eV. Lone atoms' binding, nearly all on metals, had a median error of 26% (0.53 eV; always guessing the measured median gives 15%), too strong in 21 of 26, with the right sign in 48 of 62 changes over 0.1 eV. Whether the flat cluster of six is the lower gave the observed wetting in 50 of 59 pairs, and wrongly said 'wets' in 9 and 'does not wet' in 0, while guessing that metals alone are wetted gets 50. No nitride, silica or passivated face was among these. A search of twice the effort from another seed, on 5 random pairs of this sort, ended over 0.1 eV lower for 3 of 10 structures and as much higher for 1 (by at most 0.6 eV, or 4% of that one's binding against free atoms).", "doubts": ["Some of these results are doubtful; see the notes after them."], "energies_eV": {"binding per atom, against lone adatoms": {"r²SCAN+rVV10": 0.92, "PBEsol": 1.11, "rev-vdW-DF2": 0.94, "HSE06+D3(BJ)": 0.91}, "energy per atom over the bulk metal": {"r²SCAN+rVV10": 2.07, "PBEsol": 1.81, "rev-vdW-DF2": 1.81}, "binding per atom, against free atoms": {"r²SCAN+rVV10": 6.24, "PBEsol": 7.12, "rev-vdW-DF2": 6.44, "HSE06+D3(BJ)": 6.15}}, "agreement_on_the_sign": {"binding per atom, against lone adatoms": "all 4 methods agree"}, "structures_in_r²SCAN+rVV10": {"surface_cell_ang": [[11.98, 0.0], [0.0, 11.3]], "lowest": {"shape": "a line", "distances_between_neighbours_ang": [2.92], "each_atom's_nearest_in_the_slab_ang": ["As 2.50, As 2.54, Ga 2.61, Ga 2.62, As 2.75, As 2.79", "As 2.52, Ga 2.60, Ga 2.61, As 2.68, As 2.69, Ga 2.71"], "heights_over_the_clean_slab's_highest_atom_but_H_ang": [-0.25, -0.16], "slab_bonds_parted": {"As–Ga": 2}, "largest_move_of_a_slab_atom_but_H_ang": 2.55, "bader_charge_e": 2.43, "atoms'_Hirshfeld_moments_muB": [0.0, 0.0], "moment_of_the_cell_muB": 0.0, "highest_filled_and_lowest_empty_level_on_the_mesh_from_the_vacuum_eV": [-5.16, -4.37], "binding_within_the_cluster_lifted_off_and_frozen_eV": 2.22, "binding_of_that_frozen_cluster_to_the_slab_eV": 10.25, "distance_to_its_periodic_image_ang": 9.1, "atoms_from_its_middle_ang": ["Ta -1.46 0.01 -0.05", "Ta 1.46 -0.01 0.05"], "nearest_slab_atoms_ang": ["As -2.00 1.28 -2.12", "As 2.06 1.32 -2.01", "As -0.16 1.80 1.19", "Ga 0.07 -0.83 -2.00", "Ga 2.83 2.19 0.41", "Ga -1.73 -2.55 -0.57", "As 0.01 -1.95 1.22", "Ga 1.72 -2.62 -0.60", "As -3.91 -1.28 0.25", "As 3.85 -1.50 0.20", "Ga -1.50 3.18 -0.44", "Ga -4.01 -0.18 -1.99", "Ga 3.99 -0.24 -1.97"]}}, "states_in_HSE06+D3(BJ)": {"lowest": {"moment_of_the_cell_muB": 0.0, "highest_filled_and_lowest_empty_level_on_the_mesh_from_the_vacuum_eV": [-5.26, -4.17]}, "clean slab": {"band_edges_from_the_vacuum_on_a_2x2_mesh_through_Gamma_eV": [-5.33, -4.0]}}, "lone_adatom": {"binding_against_the_free_atom_eV": {"r²SCAN+rVV10": 5.32, "PBEsol": 6.01, "rev-vdW-DF2": 5.5, "HSE06+D3(BJ)": 5.23}, "in_r²SCAN+rVV10": {"each_atom's_nearest_in_the_slab_ang": ["As 2.44, Ga 2.57, Ga 2.57, As 2.72, As 2.73"], "heights_over_the_clean_slab's_highest_atom_but_H_ang": [-0.37], "largest_move_of_a_slab_atom_but_H_ang": 1.07, "bader_charge_e": 1.21, "atoms'_Hirshfeld_moments_muB": [0.8], "moment_of_the_cell_muB": 1.0, "highest_filled_and_lowest_empty_level_on_the_mesh_from_the_vacuum_eV": [-5.03, -4.05]}}, "free_atom's_unpaired_electrons": {"r²SCAN+rVV10": 3.0, "PBEsol": 3.0, "rev-vdW-DF2": 3.0, "HSE06+D3(BJ)": 3.0}, "bulk_metal_cohesive_energy_eV": {"r²SCAN+rVV10": 8.31, "PBEsol": 8.93, "rev-vdW-DF2": 8.26}, "clean_slab_in_r²SCAN+rVV10": {"band_edges_from_the_vacuum_on_a_2x2_mesh_through_Gamma_eV": [-5.17, -4.16]}, "notes_on_the_results": {"doubts": ["Under the lowest cluster, a slab atom over 4.5 Å away moved by 0.4 Å, so its energy may include a change of the surface itself.", "On the learned potentials, bonds of the slab parted under 59% of the clusters of four that were let down on it. Such structures are many, so a lower one may well have been missed, for the lone adatom too."]}, "run_times": ["relaxations with a learned potential, and not DFT, 3 runs (61 to 62 atoms): 6 to 12 s each on one shared H100.", "search for a cluster's structures on the learned potential PET-MAD-S v1.6.0, 2 runs (61 to 62 atoms): 334 to 565 s each on 8 vCPUs (AMD EPYC).", "search for a cluster's structures on the learned potential PET-OMat-S v1.0.0, 2 runs (61 to 62 atoms): 172 to 312 s each on 8 vCPUs (AMD EPYC, Intel Xeon).", "r²SCAN+rVV10 points of a first look at a cluster, in the DFT code, 12 runs (61 to 62 atoms): 184 to 467 s each on 8 vCPUs (AMD EPYC, AMD EPYC 9755, Intel Xeon).", "r²SCAN+rVV10 points of a first look at a cluster (first steps chosen on PET-MAD-S v1.6.0, corrected to them), in the DFT code, 2 runs (61 to 62 atoms): 291 to 915 s each on 8 vCPUs (Intel Xeon).", "r²SCAN+rVV10 points of a first look at a cluster (first steps chosen on PET-OMat-S v1.0.0, corrected to them), in the DFT code, 2 runs (61 to 62 atoms): 218 to 326 s each on 8 vCPUs (AMD EPYC, Intel Xeon).", "r²SCAN+rVV10 points that relax a cluster (first steps chosen on PET-OMat-S v1.0.0, corrected to them), in the DFT code, 2 runs (61 to 62 atoms): 66 to 68 s each on 8 vCPUs (AMD EPYC, AMD EPYC 9755).", "r²SCAN+rVV10 points that relax a cluster (first steps chosen on PET-MAD-S v1.6.0, corrected to them), in the DFT code (62 atoms): 354 s on 8 vCPUs (AMD EPYC 9755).", "r²SCAN+rVV10 points that relax a cluster, with the search for lower states (first steps chosen on PET-OMat-S v1.0.0, corrected to them), in the DFT code, 2 runs (61 to 62 atoms): 372 to 621 s each on 16 vCPUs (AMD EPYC, Intel Xeon).", "PBEsol points that relax a cluster, with the search for lower states (first steps chosen on PET-OMat-S v1.0.0, corrected to them), in the DFT code, 2 runs (61 to 62 atoms): 169 to 337 s each on 16 vCPUs (AMD EPYC).", "rev-vdW-DF2 points that relax a cluster, with the search for lower states (first steps chosen on PET-OMat-S v1.0.0, corrected to them), in the DFT code, 2 runs (61 to 62 atoms): 364 to 627 s each on 16 vCPUs (Intel Xeon).", "HSE06+D3(BJ) single point of a cluster on its slab, with the search for lower states, in the DFT code, 2 runs (61 to 62 atoms): 870 to 1,080 s each on 32 vCPUs (AMD EPYC).", "r²SCAN+rVV10 single points of a cluster lifted off its slab, with the search for lower states, in the DFT code (2 atoms): 243 s on 8 vCPUs (Intel Xeon).", "r²SCAN+rVV10 relaxation of a clean slab (60 atoms): 111 s on 16 vCPUs (AMD EPYC).", "test of whether clusters break a slab's bonds, on the learned potential PET-MAD-S v1.6.0 (64 atoms): 108 s on 4 vCPUs (Intel Xeon).", "test of whether clusters break a slab's bonds, on the learned potential PET-OMat-S v1.0.0 (64 atoms): 87 s on 4 vCPUs (Intel Xeon).", "drawing of a cluster's random starts, 5 runs (61 to 63 atoms): 2 to 4 s each on 4 vCPUs (AMD EPYC).", "r²SCAN+rVV10 points that relax a cluster, with the search for lower states, in the DFT code (61 atoms): 689 s on 16 vCPUs (Intel Xeon).", "PBEsol relaxation of a clean slab, 2 runs (60 atoms): 14 to 120 s each on 16 vCPUs (AMD EPYC).", "rev-vdW-DF2 relaxation of a clean slab, 2 runs (60 atoms): 21 to 249 s each on 16 vCPUs (AMD EPYC, Intel Xeon).", "r²SCAN+rVV10 single point of a clean slab, with the search for lower states, in the DFT code (60 atoms): 86 s on 16 vCPUs (AMD EPYC).", "r²SCAN+rVV10 states of a free atom in the DFT code (1 atoms): 49 s on 8 vCPUs (AMD EPYC).", "r²SCAN+rVV10 relaxation of a bulk metal in the DFT code (1 atoms): 12 s on 8 vCPUs (AMD EPYC).", "r²SCAN+rVV10 single point of a clean slab, for its band edges, in the DFT code (60 atoms): 9 s on one H200.", "PBEsol single point of a clean slab, with the search for lower states, in the DFT code (60 atoms): 54 s on 16 vCPUs (AMD EPYC).", "PBEsol states of a free atom in the DFT code (1 atoms): 16 s on 8 vCPUs (AMD EPYC).", "PBEsol relaxation of a bulk metal in the DFT code (1 atoms): 8 s on 8 vCPUs (AMD EPYC).", "rev-vdW-DF2 single point of a clean slab, with the search for lower states, in the DFT code (60 atoms): 70 s on 16 vCPUs (AMD EPYC).", "rev-vdW-DF2 states of a free atom in the DFT code (1 atoms): 31 s on 8 vCPUs (AMD EPYC).", "rev-vdW-DF2 relaxation of a bulk metal in the DFT code (1 atoms): 11 s on 8 vCPUs (AMD EPYC).", "HSE06+D3(BJ) single point of a clean slab, with the search for lower states, in the DFT code (60 atoms): 43 s on one H200.", "HSE06+D3(BJ) states of a free atom in the DFT code (1 atoms): 51 s on 8 vCPUs (AMD EPYC).", "HSE06+D3(BJ) single point of a clean slab, for its band edges, in the DFT code (60 atoms): 15 s on one H200."]}